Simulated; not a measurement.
{"material": "F-43m CdS(110) on I-42d CuInSe₂(110)", "family": "junctions of semiconductors and insulators", "design": {"substrate": "CuInSe2", "film": "CdS F-43m", "fit": 1}, "method": "One abrupt interface between two stoichiometric slabs in vacuum, at 0 K, with the film strained to the substrate. Indices are on the axes of each space group's standard setting. Each crystal was relaxed beforehand in r²SCAN+rVV10 in VASP. The learned potential PET-MAD ranked its faces and endings, and with D3 chose the arrangement, and but for magnetic metals and some other magnets set the film's thinning and inner displacements and each slab's far face, which DFT holds as they are. r²SCAN+rVV10 in our DFT code (PAW, 480 eV, dipole correction) relaxed up to 6 Å on each side of the interface, and the same atoms of each slab alone, for up to three pairs of endings. The values are those of the pair with the highest work of separation less the cost of its two cuts, which is the potential's less what the bare slabs gain in DFT. Band edges are those of the unstrained bulk crystals in HSE06, plus any spin–orbit shift from r²SCAN in VASP, lined up by the atoms' potentials in each slab's middle, and followed to the interface along any field there.", "check_against_measurements": {"summary": "The valence offsets were compared with published measurements on 103 pairs, whatever face was measured, and the conduction offsets on 40, many of them derived from measured gaps. They were 0.91 and 0.93 eV off (root mean square). Half of the valence offsets were within 0.38 eV, but 19 missed by over 1 eV, and the worst by 3.9 eV. Sorted afterwards, those with a face that is said to be made neutral by a partly filled plane, or with a warning of a field, did no better than predicting no change, and those with a gap of over 6 eV were about 1.2 eV off. The work and the dipole are unchecked. About a fifth of the library was added after this comparison: most of its magnets, ordered alloys and semimetals, every crystal of over 24 atoms, and those with Pr, Nd or a noble gas.", "properties": {"valence offset": {"bar": "missed, with a mean error in a change of 0.92 eV, against a bar of 0.35 and 1.76 for predicting no change", "least_change_taken_as_resolved": "0.95 eV"}, "conduction offset": {"bar": "missed, with a mean error in a change of 0.70 eV, against a bar of 0.35 and 1.42 for predicting no change", "least_change_taken_as_resolved": "0.95 eV"}}}, "known_limit": "Our DFT code often warns that a k-mesh, which is shifted off Γ, lacks the crystal's symmetry. For 107 bulk crystals with that warning, the HSE06 gaps were within 0.1 eV of VASP's. Its effect on the slabs is untested.", "warnings": ["Nothing tests how far the two crystals would react in time, or whether this interface could be grown. Other faces, endings or oxygen contents can give very different values."], "caution": "Some of these results are doubtful; see the notes after them.", "substrate": {"formula": "CuInSe2", "space_group": "I-42d", "lattice_lengths_A": [5.786, 5.786, 11.613], "face": "(110)", "cells_in_the_ending": 1, "outer_planes_before_relaxing": "CuInSe₂, CuInSe₂ at 2.2 Å", "on_the_relaxed_bare_face": "each element's outermost atom lies at a depth of 0.0 Å for Se, 0.9 Å for In and 0.9 Å for Cu", "hse06_gap_eV": 0.74, "r2scan_rvv10_gap_without_spin_orbit_coupling_eV": 0.03, "spin_orbit_coupling_included": true, "bare_ionisation_energy_eV": 5.55, "bare_electron_affinity_eV": 4.81}, "film": {"formula": "CdS", "space_group": "F-43m", "lattice_lengths_A": [5.862, 5.862, 5.862], "face": "(110)", "cells_in_the_ending": 1, "outer_planes_before_relaxing": "CdS, CdS at 2.1 Å", "on_the_relaxed_bare_face": "each element's outermost atom lies at a depth of 0.0 Å for S and 0.7 Å for Cd", "note": "The lattice lengths are the unstrained crystal's, and the bare levels the strained film's.", "hse06_gap_eV": 2.11, "r2scan_rvv10_gap_without_spin_orbit_coupling_eV": 1.5, "spin_orbit_coupling_included": true, "bare_ionisation_energy_eV": 6.68, "bare_electron_affinity_eV": 4.57}, "fit": "2 cells of CdS(110) on 1 of CuInSe₂(110), with [1-12] along [1-11], in 47.5 Å² and 88 atoms; the film is strained by −0.9% and −1.3% in the plane and +1.2% along its normal", "values": {"valence_offset_eV": -1.12, "conduction_offset_eV": 0.25, "work_of_separation_J_per_m2": 1.11, "shortest_distance_across_A": 2.25, "interface_dipole_eV": 0.0, "alignment": "straddling (type I), with the lower conduction edge in CuInSe₂ and the higher valence edge in CuInSe₂"}, "standard_errors": {}, "definitions": {"valence_offset_eV": "The film's valence edge less the substrate's.", "conduction_offset_eV": "The film's conduction edge less the substrate's.", "work_of_separation_J_per_m2": "The energy to part the interface into two relaxed slabs, with the film still strained.", "shortest_distance_across_A": "The shortest distance between an atom of the substrate and one of the film.", "interface_dipole_eV": "How far joining raises the film's levels against the substrate's, from where a common vacuum level puts them."}, "search": ["the learned potential PET-MAD, with D3's dispersion, relaxed 32 placings, and has a work of separation of 1.12 J/m² for this one", "CuInSe₂ ends, before relaxing and in one cell of its face, in CuInSe₂, CuInSe₂ at 2.2 Å", "CdS ends, before relaxing and in one cell of its face, in CdS, CdS at 2.1 Å"], "other_endings": [], "bonding": "shortest distance across 2.25 Å (S–Cu, the film's atom first); contacts within 1.17 times their covalent radii and 0.7 Å of both atoms' shortest: S–Cu 2.1 per nm² at 2.25 Å, S–In 2.1 per nm² at 2.51 Å, Cd–Se 4.2 per nm² at 2.62–2.67 Å", "structure": {"cell_A": [[7.103, 0.0, 0.0], [-2.39, 6.689, 0.0], [0.0, 0.0, 57.6]], "symbols": "Se Cu In Se Se Cu In Se Se Cu In Se Se Cu In Se Se Cu In Se Se Cu In Se Se Cu In Se Se Cu In Se Se Cu In Se Se Cu In Se Se Cu In Se Cd S Cd S Cd S Cd S Cd S Cd S Cd S Cd S Cd S Cd S Cd S Cd S Cd S Cd S Cd S Cd S Cd S Cd S Cd S Cd S Cd S Cd S", "substrate_atoms": 44, "positions_from_the_learned_potential_A": [[4.72, 4.08, 7.06], [2.67, 3.07, 7.78], [-1.91, 6.52, 7.76], [2.55, 0.93, 6.89], [1.19, 4.34, 9.1], [3.31, 0.13, 9.0], [5.92, 3.27, 9.2], [5.73, 0.69, 9.33], [2.28, 0.76, 11.1], [4.7, 6.68, 11.21], [2.36, 3.38, 11.23], [4.8, 4.27, 11.36], [5.99, 0.94, 13.15], [-1.2, 3.34, 13.27], [3.55, -0.0, 13.27], [1.1, 4.08, 13.4], [4.65, 4.08, 15.2], [2.36, 3.34, 15.32], [0.0, 0.0, 15.32], [2.44, 0.94, 15.44], [1.24, 4.28, 17.24], [3.55, 0.0, 17.37], [5.91, 3.34, 17.37], [5.85, 0.74, 17.49], [2.29, 0.74, 19.29], [0.0, 0.0, 19.41], [2.36, 3.34, 19.41], [4.79, 4.28, 19.54], [5.99, 0.94, 21.33], [-1.2, 3.34, 21.46], [3.55, -0.0, 21.46], [1.1, 4.08, 21.58], [4.64, 4.09, 23.36], [2.34, 3.34, 23.52], [-0.0, 0.01, 23.51], [2.43, 0.94, 23.61], [1.23, 4.29, 25.43], [3.54, 0.01, 25.54], [5.91, 3.33, 25.51], [5.83, 0.73, 25.67], [2.29, 0.7, 27.46], [-0.03, 0.12, 27.66], [2.34, 3.26, 27.56], [4.72, 4.35, 27.6], [-0.81, 3.04, 50.04], [6.07, 0.69, 50.71], [-2.35, 6.62, 48.58], [2.42, 0.76, 48.39], [-1.14, 3.26, 46.31], [6.0, 0.74, 46.4], [4.73, 6.63, 44.28], [2.41, 0.76, 44.27], [5.93, 3.29, 42.18], [5.96, 0.76, 42.18], [4.73, 6.63, 40.08], [2.41, 0.76, 40.08], [5.93, 3.29, 37.99], [5.96, 0.76, 37.98], [4.73, 6.63, 35.89], [2.41, 0.76, 35.89], [-1.16, 3.28, 33.82], [5.98, 0.76, 33.78], [-2.37, 6.65, 31.67], [2.43, 0.74, 31.71], [-1.14, 3.21, 29.7], [6.02, 0.73, 29.54], [1.54, 6.38, 50.04], [1.33, 4.03, 50.71], [2.4, 3.28, 48.58], [4.78, 4.1, 48.39], [1.22, 6.61, 46.31], [1.25, 4.08, 46.4], [2.38, 3.29, 44.28], [4.77, 4.11, 44.27], [1.18, 6.63, 42.18], [1.21, 4.11, 42.18], [2.38, 3.29, 40.08], [4.77, 4.11, 40.08], [1.18, 6.63, 37.99], [1.21, 4.11, 37.98], [2.38, 3.29, 35.89], [4.77, 4.11, 35.89], [1.2, 6.64, 33.82], [1.23, 4.11, 33.79], [2.43, 3.26, 31.75], [4.79, 4.12, 31.72], [3.62, 0.02, 29.62], [1.24, 4.13, 29.63]], "relaxed_positions_A": [[4.72, 4.08, 7.06], [2.67, 3.07, 7.78], [-1.91, 6.52, 7.76], [2.55, 0.93, 6.89], [1.19, 4.34, 9.1], [3.31, 0.13, 9.0], [5.92, 3.27, 9.2], [5.73, 0.69, 9.33], [2.28, 0.76, 11.1], [4.7, 6.68, 11.21], [2.36, 3.38, 11.23], [4.8, 4.27, 11.36], [5.99, 0.94, 13.15], [-1.2, 3.34, 13.27], [3.55, 0.0, 13.27], [1.1, 4.08, 13.4], [4.65, 4.08, 15.2], [2.36, 3.34, 15.32], [0.0, 0.0, 15.32], [2.44, 0.94, 15.44], [1.24, 4.28, 17.24], [3.55, 0.0, 17.37], [5.91, 3.34, 17.37], [5.85, 0.74, 17.49], [2.29, 0.74, 19.29], [0.0, 0.0, 19.41], [2.36, 3.34, 19.41], [4.79, 4.28, 19.54], [5.99, 0.94, 21.33], [-1.2, 3.34, 21.46], [3.55, 0.0, 21.46], [1.1, 4.08, 21.58], [4.63, 4.09, 23.36], [2.34, 3.35, 23.51], [-0.0, 0.01, 23.51], [2.43, 0.94, 23.62], [1.23, 4.3, 25.43], [3.54, 0.02, 25.54], [5.92, 3.33, 25.49], [5.83, 0.74, 25.67], [2.29, 0.7, 27.47], [-0.03, 0.11, 27.65], [2.33, 3.26, 27.55], [4.72, 4.35, 27.6], [-0.79, 3.03, 50.05], [6.09, 0.68, 50.72], [-2.33, 6.62, 48.58], [2.44, 0.75, 48.4], [-1.12, 3.26, 46.32], [6.02, 0.73, 46.41], [4.75, 6.63, 44.29], [2.43, 0.76, 44.28], [5.95, 3.29, 42.19], [5.98, 0.76, 42.19], [4.75, 6.63, 40.09], [2.43, 0.76, 40.09], [5.95, 3.29, 37.99], [5.98, 0.76, 37.99], [4.75, 6.63, 35.9], [2.43, 0.76, 35.9], [-1.15, 3.28, 33.82], [5.99, 0.75, 33.8], [-2.36, 6.65, 31.67], [2.44, 0.75, 31.72], [-1.15, 3.22, 29.68], [6.03, 0.73, 29.55], [1.56, 6.38, 50.05], [1.35, 4.03, 50.72], [2.42, 3.27, 48.58], [4.8, 4.1, 48.4], [1.24, 6.6, 46.32], [1.27, 4.08, 46.41], [2.39, 3.29, 44.29], [4.79, 4.1, 44.28], [1.2, 6.63, 42.19], [1.23, 4.1, 42.19], [2.39, 3.29, 40.09], [4.79, 4.1, 40.09], [1.2, 6.63, 37.99], [1.23, 4.1, 37.99], [2.39, 3.29, 35.9], [4.79, 4.1, 35.9], [1.21, 6.63, 33.81], [1.24, 4.1, 33.8], [2.43, 3.26, 31.74], [4.8, 4.12, 31.73], [3.63, 0.02, 29.61], [1.24, 4.13, 29.64]], "largest_force_eV_per_A": 0.028}, "notes_on_the_results": {"warnings": ["r²SCAN all but closes CuInSe₂'s gap, so its edges are less sure."]}, "run_times": ["structure search with the learned potential PET-MAD and D3 (88 atoms): 157 s on 16 vCPUs (AMD EPYC).", "r²SCAN+rVV10 potentials and edges of a bulk crystal in our DFT code, 2 runs (2 to 8 atoms): 10 to 13 s each on 16 vCPUs (AMD EPYC, Intel Xeon).", "HSE06 band edges of a bulk crystal in our DFT code, 2 runs (2 to 8 atoms): 7 to 13 s each on 16 vCPUs (AMD EPYC, Intel Xeon).", "r²SCAN+rVV10 relaxation of a slab in our DFT code, 3 runs (44 to 88 atoms): 63 to 324 s each on 16 vCPUs (AMD EPYC, Intel Xeon).", "r²SCAN+rVV10 single point of a slab in our DFT code, 3 runs (44 to 88 atoms): 23 to 123 s each on 16 vCPUs (AMD EPYC)."]}